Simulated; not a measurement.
{"formula": "Cu5Ge2Te7", "space_group": "C2", "property": "orbital make-up of the electronic states", "method": {"name": "r²SCAN+rVV10, with Löwdin's projections of the states", "program": "our DFT code", "known_error": "In our tests on 61 crystals, our DFT code and VASP agreed within 0.05 eV on a centre and 1 point on a share nine times in ten, but another choice of orbitals often changes a share by 10 to 60% of itself, and typically moves a centre by 0.1 eV, or by 0.3 for an early metal's d and 0.7 for a metal's p."}, "notes": ["Our DFT code projects the states on free atoms' orbitals, made orthogonal by Löwdin's method, and our own script averages over energy, so counts and shares are approximate.", "A shell's centre is the mean energy of the middle 80% of its filled states, over all its element's atoms, and its marks are the means around their 10% and 90% points. Its count includes its share of the bonds, so a formally empty shell has one too.", "Energies are from the Fermi level, and states are counted down to −12 eV, or −17 for Ge 4s, Ge 4p, Te 5s and Te 5p. A shell may have gaps between its marks, so its centre is a mean and needn't be a level. Weight in a distant band can pull a mark far out, and the centre too.", "Densities of states are of both spins, and are converged to about 5%, except beside narrow peaks and in dips. Those at the Fermi level are averaged over about 0.1 eV, so beside a steep edge they take in its tail.", "The rest of the states lies in shells that aren't named, such as most elements' outer s, or in no orbital, as between the atoms. Most metals' empty p shells aren't projected on, so their neighbours' counts and shares take in part of that weight.", "These states are calculated without spin–orbit coupling, which would split Te 5p."], "structure": {"cell": {"a": 13.227, "b": 5.932, "c": 9.366, "beta": 98.14}, "sites": [["Cu", "2a", 0, 0, 0], ["Cu", "4c", 0.1438, 0.0088, 0.4303], ["Cu", "4c", 0.2133, 0.5031, 0.1424], ["Ge", "4c", 0.0726, 0.4933, 0.7206], ["Te", "2b", 0, 0.766, 0.5], ["Te", "4c", 0.0766, 0.2427, 0.2117], ["Te", "4c", 0.1459, 0.76, 0.9344], ["Te", "4c", 0.2202, 0.2481, 0.6425]], "relaxed_in": "r²SCAN+rVV10", "starting_structure": "a guess, made by putting other elements into another crystal's structure, and relaxing or resizing it with learned potentials"}, "values": {"filled_shells": {"Cu 3d": {"electrons_per_atom": 9.8, "centre_eV": -2.58, "lower_mark_eV": -3.7, "upper_mark_eV": -1.4}, "Ge 4s": {"electrons_per_atom": 1.5, "centre_eV": -9.43, "lower_mark_eV": -13.0, "upper_mark_eV": -5.0}, "Ge 4p": {"electrons_per_atom": 2.4, "centre_eV": null, "lower_mark_eV": null, "upper_mark_eV": -1.5}, "Te 5s": {"electrons_per_atom": 1.8, "centre_eV": -11.69, "lower_mark_eV": -12.9, "upper_mark_eV": -6.8}, "Te 5p": {"electrons_per_atom": 4.4, "centre_eV": -3.29, "lower_mark_eV": -5.7, "upper_mark_eV": -0.7}}, "states_at_the_fermi_level_per_eV_per_atom": 0.28, "mean_states_per_eV_per_atom_in_ranges_from_the_fermi_level": {"−1.5 to 0 eV": 0.66, "−0.3 to 0 eV": 0.39, "0 to 0.3 eV": 0.2, "0 to 1.5 eV": 0.24}, "shares_at_the_fermi_level_percent": {"Te 5p": 63, "Cu 3d": 28, "Ge 4p": 3, "Te 5s": 1, "Ge 4s": 1, "the rest": 5}, "states_at_the_fermi_level_per_eV_per_atom_of_its_element": {"Cu 3d": 0.22, "Ge 4s": 0.014, "Ge 4p": 0.052, "Te 5s": 0.006, "Te 5p": 0.35}}, "ground_state": {"method": "r²SCAN+rVV10", "program": "our DFT code", "energy_above_hull_meV_per_atom": 1, "magnetic_order": "none"}, "notes_on_the_results": {"notes": ["Part of Ge 4p lies far down, among the s bands, which pull its lower mark down to −11.8 eV, and can pull its centre too, which comes out at −4.76 eV, so neither is given as a value.", "Within 1.5 eV of the Fermi level the density of states, per eV and atom and averaged over about 0.1 eV, is highest (0.97) at the lower end of that range. Within 1.5 eV of the Fermi level it is lowest (0.008) at +0.55 eV."]}, "run_times": {"this_property": ["Our DFT code, r²SCAN+rVV10 single point with density of states (14 atoms, 196 k-points, 1,008-point k-mesh for the density of states): 2.0 min on 16 vCPUs (AMD EPYC)."]}}